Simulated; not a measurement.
{"formula": "AlPTe4", "space_group": "P-42c", "property": "lattice thermal conductivity", "of": {"temperature_K": 600}, "method": {"name": "the phonons' Boltzmann equation with three-phonon, four-phonon and isotope scattering, and wave-like tunnelling between branches, on forces from r²SCAN+rVV10", "program": "The DFT code, phono3py 4.13 and FourPhonon 1.3, with our own scripts for the force constants", "known_error": "Our test against measurement left out runs that failed such a check."}, "notes": ["The crystal is taken as perfectly ordered, and any mixing of its elements on one kind of site, as in a solid solution, would usually lower the conductivity, and greatly if their masses differ widely.", "Wavevectors q are in the reciprocal axes of the conventional cell.", "The values leave out spin–orbit coupling.", "The remaining notes are on the crystal's structure and ground state.", "Without spin–orbit coupling, a narrow gap in r²SCAN+rVV10 of a compound of Sb, Te, Hg or Tl can be too wide as well as too narrow."], "caution": "Some of these results are doubtful; see the notes after them.", "values": {"conductivity_W_per_m_K": null}, "structure": {"cell": {"a": 6.741, "c": 9.166}, "sites": [["Al", "2a", 0, 0, 0.25], ["P", "2b", 0.5, 0, 0.25], ["Te", "8n", 0.1922, 0.2603, 0.5922]], "relaxed_in": "r²SCAN+rVV10", "starting_structure": "a guess, made by putting other elements into another crystal's structure, and relaxing or resizing it with learned potentials"}, "ground_state": {"method": "r²SCAN+rVV10", "program": "dft", "energy_above_hull_meV_per_atom": 109, "magnetic_order": "none"}, "notes_on_the_results": {"notes": ["The conductivity isn't settled, since much of the heat would pass by tunnelling between modes, which this method overestimates in a crystal of weakly bound layers, chains or molecules.", "The solution itself came to 0.46 W/(m K), as a mean over directions. That and the figures below may be far off, and count as no values. The force constants were fitted to the forces in 118 randomly displaced supercells, with Born charges found by perturbation theory with r²SCAN.", "By direction, the solution came to 0.52 W/(m K) in the plane of a and b, and 0.36 along c. The lowest isn't settled, since much of it is tunnelling between modes, which this method overestimates across weakly bound layers or chains. The middle principal value, 0.52, may be too high, since 28% of it is tunnelling between modes, which this method overestimates across weakly bound chains or molecules.", "The heat capacity is 1.17 MJ/(m³ K). In displacements as large as classical thermal motion's, the cubic forces are 26% of the harmonic ones. The strongest bonds set that figure, which says little of a loosely held atom. Over all the modes, most of which carry little heat, the phonons' widths are on average 7.1% of their frequencies, and would be 4.4% without four-phonon scattering. Four-phonon collisions make 19% of the scattering of those that carry the heat.", "Half of the heat is carried by phonons below 23 cm⁻¹, and nine tenths below 105, in a spectrum that reaches 381 and whose widest gap runs from 159 to 267. Half is carried by free paths of over 7.6 nm, in modes that hold 1.0% of the heat capacity. Half is carried by phonons that are faster than 1.4 km/s, and half by those that live longer than 4.8 ps. These medians follow whichever modes still carry the heat, so more scattering can raise them.", "By frequency, in steps of 20 cm⁻¹ from zero, the shares of the heat are 44, 25, 5, 5, 8, 7 and 1%, with 4% above 140. By branch, counted from the lowest at each wavevector, the first 6 carry 21, 25, 22, 1, 1 and 1%, and the other 30 together 29%.", "These are the 8 modes with the largest shares of the heat on this mesh of 847 wavevectors, each with its number of equivalent wavevectors, its frequency, speed and lifetime, and their joint share: branch 3 at q = (1/11, 0, 0), ×4, 14 cm⁻¹, 3.0 km/s, 23 ps, 5.1%; branch 3 at q = (1/11, 0, 1/7), ×8, 18 cm⁻¹, 2.6 km/s, 10 ps, 3.4%; branch 2 at q = (1/11, 0, 0), ×4, 7 cm⁻¹, 1.4 km/s, 58 ps, 3.0%; branch 2 at q = (1/11, 0, 1/7), ×8, 10 cm⁻¹, 1.5 km/s, 22 ps, 2.3%; branch 1 at q = (1/11, 0, 1/7), ×8, 9 cm⁻¹, 1.4 km/s, 25 ps, 2.2%; branch 2 at q = (2/11, 1/11, 1/7), ×16, 19 cm⁻¹, 2.1 km/s, 7.0 ps, 2.1%; branch 3 at q = (0, 0, 1/7), ×2, 12 cm⁻¹, 2.3 km/s, 25 ps, 2.0%; branch 2 at q = (2/11, 1/11, 0), ×8, 15 cm⁻¹, 2.5 km/s, 9.1 ps, 2.0%. The modes nearest Γ also stand for the longer waves that the mesh misses, so their shares, and those of the lowest frequencies, depend on the mesh. The four-phonon rates are sampled at random, so the lifetime and share of a mode that is scattered mostly that way can be far off.", "It would be 20% higher without four-phonon scattering, the same with one isotope of each element, and the same by relaxation times, which treat every collision as resisting the flow. Tunnelling between modes gives 30% of it, or 0.14 W/(m K), which is left out of the shares of the heat above. Our own correction for the longest sound waves, which phono3py's mesh samples poorly, gives 8% of the conductivity. In grains of 100 nm, whose walls scatter every phonon, it is 0.42 W/(m K), or 91% as much. That includes 0.14 W/(m K) of tunnelling, which was calculated again with the walls' scattering added to the modes' widths. Of the heat in those grains, tunnelling aside, half is carried below 26 cm⁻¹ and nine tenths below 110, and the lowest three branches carry 63%. Tunnelling isn't calculated again for the mean values without four-phonon scattering and with one isotope of each element, but is held at 0.14 W/(m K).", "By the fitted force constants, the lowest optical mode at Γ is 41 cm⁻¹, with 98% of its kinetic energy on Te; and the lowest mode of the waves that double the cell, at X, is 16 cm⁻¹, moving the atoms mostly perpendicular to c, with 91% of its kinetic energy on Te. Under 40 cm⁻¹ the fit can be off by tens of cm⁻¹, and can hide a weak instability. A mode can be low because its atoms are heavy, so these shares needn't show which atom is held most loosely.", "At 600 K its phonons are strongly damped. Heat then also shifts their frequencies, which is left out, and can change the value by a third or more.", "A separate calculation of its harmonic spectrum, by frozen waves, found no imaginary mode at its own wavevectors.", "The remaining notes are on the crystal's structure and ground state.", "Learned potentials relaxed some other structures of this formula and put them higher, and DFT didn't calculate them, so one may still be lower."]}, "run_times": {"this_property": ["Drawing of randomly displaced supercells: 1 s on 4 vCPUs (AMD EPYC).", "r²SCAN+rVV10 single point, 122 runs: from 9 s (60 atoms, 3 k-points) to 58 s (60 atoms, 12 k-points) on 16 vCPUs, summing to 46 min.", "r²SCAN DFPT permittivity and Born charges with their ground state (12 atoms, 96 k-points, 384-point k-mesh for the density and further k-points of its own for the field's response): 2.1 min on 16 vCPUs (Intel Xeon).", "phono3py and FourPhonon, phonon Boltzmann transport with three-phonon scattering and randomly sampled four-phonon processes, after a fit of force constants to given forces (12 atoms, 847 three-phonon q-points): 3.5 min on 16 vCPUs (AMD EPYC).", "Together these used 14 vCPU-hours."]}}